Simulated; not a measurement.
{"formula": "Au3SbS3", "space_group": "R3c", "property": "effective masses", "method": {"name": "r²SCAN without spin–orbit coupling or phonons, as the bare bands' conductivity masses, averaged over each edge's carriers at 300 K", "program": "The DFT code and BoltzTraP2 26.3.1", "known_error": "In our tests against HSE06 with spin–orbit coupling, r²SCAN's mean masses were 8% off for the electrons of 12 semiconductors and 13% off for the holes of nine, which were mostly too light."}, "notes": ["A carrier's mass is the harmonic mean over directions.", "The distance to the next band is the least at one k-point, among the states within 0.1 eV of the edge.", "Spin–orbit coupling on its heavy atoms can change the masses markedly.", "Coordinates of k are in the reciprocal axes of the conventional cell.", "The remaining notes are on the crystal's structure and ground state.", "The gap in r²SCAN is typically 20 to 30% too narrow, by our tests."], "caution": "The crystal's structure or ground state is in some doubt; see the notes after the results.", "values": {"electron_mass_mₑ": 0.42, "electron_masses_by_direction_mₑ": {"in the ab plane": 0.41, "along c": 0.45}, "electron_density_of_states_mass_mₑ": 1.4, "effective_density_of_conduction_states_at_300_K_per_cm3": 4.2e+19, "conduction_bottom_at": "near k = (0.44, 0, 0.14)", "distance_to_the_next_conduction_band_eV": 0.32, "hole_mass_mₑ": 0.81, "hole_masses_by_direction_mₑ": {"in the ab plane": 0.84, "along c": 0.75}, "hole_density_of_states_mass_mₑ": 0.73, "effective_density_of_valence_states_at_300_K_per_cm3": 1.6e+19, "valence_top_at": "Γ", "distance_to_the_next_valence_band_eV": 0.44}, "structure": {"cell": {"a": 10.95, "c": 9.265}, "sites": [["Au", "18b", 0.0629, 0.281, 0], ["Sb", "6a", 0, 0, 0.3147], ["S", "18b", 0.2103, 0.4445, 0.8309]], "relaxed_in": "r²SCAN", "starting_structure": "a guess, made by putting other elements into another crystal's structure, and relaxing or resizing it with learned potentials"}, "ground_state": {"method": "r²SCAN", "program": "dft", "energy_above_hull_meV_per_atom": 3, "magnetic_order": "none"}, "notes_on_the_results": {"notes": ["The remaining notes are on the crystal's structure and ground state.", "Learned potentials relaxed some other structures of this formula and put them higher, and DFT didn't calculate them, so one may still be lower."]}, "run_times": {"this_property": ["r²SCAN single point with band energies, 2 runs (14 atoms, 54 k-points): 25 s (bands at 1 k-point) and 77 s (bands at 29 k-points) on 4 vCPUs (AMD EPYC).", "r²SCAN single point with band energies, 5 runs (14 atoms, 54 k-points): from 49 s (bands at 173 k-points) to 2.2 min (bands at 320 k-points) on 16 vCPUs, summing to 7.0 min.", "BoltzTraP2, band interpolation and Boltzmann transport (14 atoms, 4 bands, 675 irreducible k-points): 16 s on 4 vCPUs (AMD EPYC).", "Together these used 2.0 vCPU-hours."]}}